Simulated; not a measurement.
{"material": "Fm-3m Ag(100) on P2₁3 OsSi(100)", "family": "metals on semiconductors and insulators", "design": {"substrate": "OsSi", "film": "Ag", "fit": 1}, "method": "One abrupt interface between two stoichiometric slabs in vacuum, at 0 K, with the film strained to the substrate. Indices are on the axes of each space group's standard setting. Each crystal was relaxed beforehand in r²SCAN+rVV10 in VASP. The learned potential PET-MAD ranked its faces and endings, and with D3 chose the arrangement, and but for magnetic metals and some other magnets set the film's thinning and inner displacements and each slab's far face, which DFT holds as they are. r²SCAN+rVV10 in our DFT code (PAW, 480 eV, dipole correction) relaxed up to 6 Å on each side of the interface, and the same atoms of each slab alone, for up to three pairs of endings. The values are those of the pair with the highest work of separation less the cost of its two cuts, which is the potential's less what the bare slabs gain in DFT. Band edges are those of the unstrained bulk crystals in HSE06, plus any spin–orbit shift from r²SCAN in VASP, lined up by the atoms' potentials in each slab's middle, and followed to the interface along any field there.", "check_against_measurements": {"summary": "The barriers were compared with published measurements on 249 pairs, whatever face was measured and with a pair's two barriers related by its measured gap, and were 0.45 eV off for electrons and 0.53 for holes (root mean square), with the largest misses on wide gaps. Their differences between two substrates under one metal beat predicting none, though for electrons only narrowly without the gaps of over 5 eV, but those between two metals on one substrate didn't: they were 0.44 eV off against 0.38, though 70% of those measured at 0.2 eV or more had the right sign. The works were compared with those of 62 pairs, mostly from liquid drops on ceramics or glass and then raised by 28% (the median by which the solid metals' calculated surface energies exceed their liquids' measured surface tensions), and were 0.76 J/m² too high on average, most of all on nitrides, SiC and diamond, and their differences were worse than predicting none (1.04 against 0.54 J/m²). The dipole is unchecked. Where two metals' barriers were calculated to differ by 0.65 eV or more, the measured difference was typically a third of that, so a ranking of metals is the calculation's, and may not hold in real contacts. The 25 electron barriers that were calculated at 0.6 eV or less, with 1.5 eV or more for holes, were 0.5 eV too low on average. About a fifth of the library was added after this comparison: most of its magnets, ordered alloys and semimetals, every crystal of over 24 atoms, and those with Pr, Nd or a noble gas. Eleven electron barriers with those metals, seven of them Cr's, were then 0.77 eV off, or 0.43 without Cr on BN, which was 2.2 eV too low. Three more were stopped unfinished.", "properties": {"electron barrier": {"bar": "missed, with an error in a change of substrate of 0.63 eV, against a bar of 0.40 and 1.31 for predicting no change", "least_change_taken_as_resolved": "0.65 eV"}, "hole barrier": {"bar": "missed, with an error in a change of substrate of 0.80 eV, against a bar of 0.40 and 1.71 for predicting no change", "least_change_taken_as_resolved": "0.8 eV"}}, "failed": {"a barrier's change between two metals on one substrate": "an error of 0.44 eV, against a bar of 0.40 and 0.38 for predicting no change", "work of separation": "an error in a change of 1.04 J/m², against a bar of 0.45 and 0.54 for predicting no change"}}, "known_limit": "Against measurements of liquid metals on crystals with a gap, this method's works of separation did worse than predicting no change. They are those of ideal, clean faces, and can be many times the measured ones, above all on diamond, SiC and nitrides.", "warnings": ["Nothing tests how far the two crystals would react in time, or whether this interface could be grown. Other faces, endings or oxygen contents can give very different values."], "caution": "Some of these results are doubtful; see the notes after them.", "substrate": {"formula": "OsSi", "space_group": "P2_13", "lattice_lengths_A": [4.744, 4.744, 4.744], "face": "(100)", "cells_in_the_ending": 1, "outer_planes_before_relaxing": "OsSi, OsSi at 1.1 Å, OsSi at 2.5 Å", "on_the_relaxed_bare_face": "each element's outermost atom lies at a depth of 0.0 Å for Si and 0.1 Å for Os", "hse06_gap_eV": 0.79, "r2scan_rvv10_gap_without_spin_orbit_coupling_eV": 0.62, "spin_orbit_coupling_included": true, "bare_ionisation_energy_eV": 5.0, "bare_electron_affinity_eV": 4.2}, "film": {"formula": "Ag", "space_group": "Fm-3m", "lattice_lengths_A": [4.083, 4.083, 4.083], "face": "(100)", "cells_in_the_ending": 1, "outer_planes_before_relaxing": "Ag, Ag at 2.0 Å", "note": "The lattice lengths are the unstrained crystal's, and the bare levels the strained film's.", "bare_work_function_eV": 4.24}, "fit": "5 cells of Ag(100) on 2 of OsSi(100), with [031] along [011], in 45.0 Å² and 110 atoms; the film is strained by +3.9% and +3.9% in the plane and −5.5% along its normal", "values": {"electron_barrier_eV": 0.71, "hole_barrier_eV": 0.08, "work_of_separation_J_per_m2": 2.4, "shortest_distance_across_A": 2.47, "interface_dipole_eV": -0.67}, "standard_errors": {"electron_barrier_eV": 0.2, "hole_barrier_eV": 0.2, "interface_dipole_eV": 0.2}, "definitions": {"electron_barrier_eV": "The substrate's conduction edge less the Fermi level.", "hole_barrier_eV": "The Fermi level less the substrate's valence edge.", "work_of_separation_J_per_m2": "The energy to part the interface into two relaxed slabs, with the film still strained.", "shortest_distance_across_A": "The shortest distance between an atom of the substrate and one of the film.", "interface_dipole_eV": "How far joining raises the film's levels against the substrate's, from where a common vacuum level puts them.", "standard_errors": "Rough allowances for tied endings, a field in a slab, charge in r²SCAN's bands or a semimetal's gap on the k-mesh. They aren't statistical, and leave out the method's own error."}, "search": ["the learned potential PET-MAD, with D3's dispersion, relaxed 32 placings, and has a work of separation of 2.62 J/m² for this one", "OsSi ends, before relaxing and in one cell of its face, in OsSi, OsSi at 1.1 Å, OsSi at 2.5 Å"], "other_endings": [], "bonding": "shortest distance across 2.47 Å (Ag–Si, the film's atom first); contacts within 1.17 times their covalent radii and 0.7 Å of both atoms' shortest: Ag–Si 11.1 per nm² at 2.47–2.76 Å, Ag–Os 20.0 per nm² at 2.61–3.26 Å", "structure": {"cell_A": [[4.744, 4.744, 0.0], [-4.744, 4.744, 0.0], [0.0, 0.0, 48.0]], "symbols": "Os Si Si Os Os Si Si Os Os Si Si Os Os Si Si Os Os Si Si Os Os Si Si Os Os Si Si Os Os Si Si Os Os Si Si Os Os Si Si Os Os Si Si Os Os Si Si Os Os Si Si Os Os Si Si Os Os Si Si Os Os Si Si Os Os Si Si Os Os Si Si Os Os Si Si Os Os Si Si Os Ag Ag Ag Ag Ag Ag Ag Ag Ag Ag Ag Ag Ag Ag Ag Ag Ag Ag Ag Ag Ag Ag Ag Ag Ag Ag Ag Ag Ag Ag", "substrate_atoms": 80, "positions_from_the_learned_potential_A": [[0.49, 1.97, 7.23], [-1.84, 7.57, 7.19], [0.39, 4.32, 7.84], [-1.87, 5.22, 8.08], [1.84, 2.96, 9.41], [-0.45, 6.68, 9.46], [-2.76, 5.18, 10.29], [-0.57, 8.9, 10.46], [0.57, 1.78, 11.66], [2.78, 2.78, 11.83], [0.41, 4.34, 12.64], [-1.78, 5.34, 12.83], [1.78, 2.97, 14.01], [-0.41, 6.71, 14.2], [-2.78, 5.15, 15.02], [4.15, 4.15, 15.2], [0.59, 1.78, 16.39], [2.78, 2.78, 16.57], [0.41, 4.34, 17.39], [-1.78, 5.34, 17.57], [1.78, 2.97, 18.76], [-0.41, 6.71, 18.94], [-2.78, 5.15, 19.76], [4.15, 4.15, 19.95], [0.59, 1.78, 21.13], [2.78, 2.78, 21.32], [0.41, 4.34, 22.13], [-1.78, 5.34, 22.32], [1.78, 2.97, 23.5], [-0.41, 6.71, 23.69], [-2.78, 5.15, 24.5], [-0.58, 8.89, 24.67], [0.57, 1.76, 25.85], [2.74, 2.8, 26.02], [0.4, 4.34, 26.91], [-1.84, 5.34, 26.95], [1.78, 2.87, 28.23], [-0.42, 6.69, 28.45], [-3.02, 5.22, 29.07], [4.18, 4.27, 29.15], [0.49, 6.71, 7.23], [-1.84, 2.83, 7.19], [0.39, 9.06, 7.84], [2.87, 5.22, 8.08], [-2.91, 2.96, 9.41], [-0.45, 1.94, 9.46], [1.98, 5.18, 10.29], [-0.57, 4.16, 10.46], [0.57, 6.52, 11.66], [-1.96, 2.78, 11.83], [0.41, 9.08, 12.64], [2.97, 5.34, 12.83], [-2.97, 2.97, 14.01], [-0.41, 1.96, 14.2], [1.96, 5.15, 15.02], [-0.59, 4.15, 15.2], [0.59, 6.52, 16.39], [-1.96, 2.78, 16.57], [0.41, 9.08, 17.39], [2.97, 5.34, 17.57], [-2.97, 2.97, 18.76], [-0.41, 1.96, 18.94], [1.96, 5.15, 19.76], [-0.59, 4.15, 19.95], [0.59, 6.52, 21.13], [-1.96, 2.78, 21.32], [0.41, 9.08, 22.13], [2.97, 5.34, 22.32], [-2.97, 2.97, 23.5], [-0.41, 1.96, 23.69], [1.95, 5.16, 24.5], [-0.57, 4.15, 24.68], [0.57, 6.54, 25.87], [-1.98, 2.81, 26.04], [0.42, 9.04, 26.87], [2.91, 5.33, 26.92], [1.88, 7.6, 28.28], [-0.45, 1.95, 28.51], [1.85, 5.24, 29.11], [-0.49, 4.4, 29.26], [-2.99, 3.63, 40.81], [-1.1, 2.68, 38.92], [-2.99, 3.63, 36.98], [-1.08, 2.68, 35.09], [-2.89, 3.52, 33.18], [-1.25, 2.44, 31.07], [0.8, 1.73, 40.81], [-2.04, 5.53, 38.92], [0.8, 1.73, 36.98], [-2.04, 5.49, 35.04], [0.83, 1.9, 33.2], [-2.09, 5.56, 31.31], [-1.09, 7.42, 40.81], [0.8, 6.48, 38.92], [-1.09, 7.43, 36.98], [0.76, 6.47, 35.08], [-1.12, 7.39, 33.2], [0.6, 6.65, 31.0], [2.7, 5.53, 40.81], [-0.15, 9.32, 38.92], [2.7, 5.53, 36.98], [-0.13, 9.35, 35.01], [2.56, 5.52, 33.16], [-0.07, 9.39, 31.65], [-0.15, 4.58, 40.81], [1.75, 3.63, 38.92], [-0.15, 4.58, 36.98], [1.75, 3.67, 35.11], [-0.12, 4.55, 32.99], [1.83, 3.59, 31.07]], "relaxed_positions_A": [[0.49, 1.97, 7.23], [-1.84, 7.57, 7.19], [0.39, 4.32, 7.84], [-1.87, 5.22, 8.08], [1.84, 2.96, 9.41], [-0.45, 6.68, 9.46], [-2.76, 5.18, 10.29], [-0.57, 8.9, 10.46], [0.57, 1.78, 11.66], [2.78, 2.78, 11.83], [0.41, 4.34, 12.64], [-1.78, 5.34, 12.83], [1.78, 2.97, 14.01], [-0.41, 6.71, 14.2], [-2.78, 5.15, 15.02], [4.15, 4.15, 15.2], [0.59, 1.78, 16.39], [2.78, 2.78, 16.57], [0.41, 4.34, 17.39], [-1.78, 5.34, 17.57], [1.78, 2.97, 18.76], [-0.41, 6.71, 18.94], [-2.78, 5.15, 19.76], [4.15, 4.15, 19.95], [0.59, 1.78, 21.13], [2.78, 2.78, 21.32], [0.41, 4.34, 22.13], [-1.78, 5.34, 22.32], [1.78, 2.97, 23.5], [-0.41, 6.71, 23.69], [-2.79, 5.15, 24.51], [-0.59, 8.89, 24.67], [0.56, 1.78, 25.86], [2.74, 2.82, 26.05], [0.41, 4.33, 26.93], [-1.84, 5.33, 26.96], [1.78, 2.85, 28.25], [-0.44, 6.64, 28.52], [-2.99, 5.18, 29.15], [4.18, 4.24, 29.14], [0.49, 6.71, 7.23], [-1.84, 2.83, 7.19], [0.39, 9.06, 7.84], [2.87, 5.22, 8.08], [-2.91, 2.96, 9.41], [-0.45, 1.94, 9.46], [1.98, 5.18, 10.29], [-0.57, 4.16, 10.46], [0.57, 6.52, 11.66], [-1.96, 2.78, 11.83], [0.41, 9.08, 12.64], [2.97, 5.34, 12.83], [-2.97, 2.97, 14.01], [-0.41, 1.96, 14.2], [1.96, 5.15, 15.02], [-0.59, 4.15, 15.2], [0.59, 6.52, 16.39], [-1.96, 2.78, 16.57], [0.41, 9.08, 17.39], [2.97, 5.34, 17.57], [-2.97, 2.97, 18.76], [-0.41, 1.96, 18.94], [1.96, 5.15, 19.76], [-0.59, 4.15, 19.95], [0.59, 6.52, 21.13], [-1.96, 2.78, 21.32], [0.41, 9.08, 22.13], [2.97, 5.34, 22.32], [-2.97, 2.97, 23.5], [-0.41, 1.96, 23.69], [1.95, 5.15, 24.52], [-0.58, 4.16, 24.68], [0.56, 6.53, 25.87], [-1.99, 2.83, 26.06], [0.41, 9.06, 26.9], [2.9, 5.34, 26.94], [1.83, 7.6, 28.27], [-0.45, 1.9, 28.62], [1.84, 5.2, 29.14], [-0.51, 4.33, 29.24], [-2.94, 3.62, 40.83], [-1.05, 2.67, 38.95], [-2.95, 3.62, 37.01], [-1.03, 2.66, 35.12], [-2.86, 3.52, 33.22], [-1.13, 2.51, 31.2], [0.85, 1.72, 40.83], [-2.0, 5.52, 38.95], [0.85, 1.73, 37.01], [-1.99, 5.49, 35.08], [0.9, 1.88, 33.24], [-1.98, 5.53, 31.37], [-1.05, 7.42, 40.83], [0.85, 6.47, 38.95], [-1.05, 7.42, 37.01], [0.81, 6.46, 35.11], [-1.07, 7.4, 33.21], [0.7, 6.65, 31.03], [2.75, 5.52, 40.83], [-0.1, 9.32, 38.95], [2.75, 5.52, 37.01], [-0.08, 9.34, 35.04], [2.61, 5.51, 33.17], [-0.02, 9.38, 31.66], [-0.1, 4.57, 40.83], [1.8, 3.62, 38.95], [-0.1, 4.57, 37.01], [1.81, 3.66, 35.14], [-0.06, 4.55, 33.08], [1.84, 3.57, 31.12]], "largest_force_eV_per_A": 0.056}, "notes_on_the_results": {"warnings": ["Alone, the slab of OsSi has states deep in its gap, as a face that isn't fully reconstructed does. Its bare levels, the dipole and the work may therefore be far from a real surface's, and so may the line-up where the crystals hardly bond.", "The Fermi level has reached r²SCAN's own valence band, whose carriers hold it back, so the barriers are less sure. The edges are read just behind the relaxed atoms."]}, "run_times": ["structure search with the learned potential PET-MAD and D3 (110 atoms): 165 s on 16 vCPUs (AMD EPYC).", "r²SCAN+rVV10 potentials and edges of a bulk crystal in our DFT code (8 atoms): 5 s on 16 vCPUs (AMD EPYC).", "HSE06 band edges of a bulk crystal in our DFT code (8 atoms): 7 s on 16 vCPUs (AMD EPYC).", "r²SCAN+rVV10 relaxation of a slab in our DFT code, 3 runs (30 to 110 atoms): 30 to 617 s each on 16 vCPUs (AMD EPYC).", "r²SCAN+rVV10 single point of a slab in our DFT code (110 atoms): 232 s on 60 vCPUs (AMD EPYC).", "r²SCAN+rVV10 single point of a slab in our DFT code, 2 runs (30 to 80 atoms): 34 to 118 s each on 16 vCPUs (AMD EPYC)."]}